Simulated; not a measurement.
{"series": "Thermal ALD on C49-TiSi₂(021) with SiH3N(CH3)2", "what_changes": "the metal's precursor", "about": "These values are gathered from the members' own records, and the series may have further members that aren't given here. A pair of members is compared in the methods that have both. The methods disagree on it if two put it in opposite orders, each by more than any stated margin, and it's otherwise too close to tell if one is within that margin. Signs are counted likewise. A percentage is null where the mean size is within the margin. Agreement between methods doesn't show that they're right.", "quantities": [{"quantity": "the lowest temperature at which the precursor by itself goes on depositing its metal, or a carbide, nitride, oxide or phosphide of it, in K", "methods_and_checks": ["Our own mean-field simulations of thermal ALD on one face of the film, every 25 °C from 50 to 650 °C, with rate constants from plane-wave DFT: rev-vdW-DF2's structures and vibrations, and each functional's single points. Doses are 10 Pa of the precursor for 2 s and 100 Pa of each co-reactant for 10 s. optB88-vdW is close kin to rev-vdW-DF2, and RPBE has no dispersion, which can give a molecule a false barrier to landing. The model has only the film's own surface and buries free carbon only where a quantity says so, so it can miss the decomposition that ends a real window. It assumes that by-products never return, so that an uphill cycle can run, that a dose of Si or B limits itself, and that just one layer of a compound film can react in a cycle, and mixes freely. It also assumes that H and a co-reactant's own species don't crowd the precursor's, though in DFT's layers they do. Many windows rest on that, so a note gives rev-vdW-DF2's value with shared crowding where it differs. Each cycle has its own list of steps, whose choice can change a carbon-bearing precursor's growth hundreds of times, and decide whether there is any. A full layer can jam, since a step's products need their whole size in it, which can give a false lack of growth. Growth can be very sensitive to those sizes: making one residue 7% smaller cut one cycle's a hundredfold, and giving fragments that differ only in H their own sizes, in place of one, moved some onsets by over 200 K, in several functionals alike. Growth counts as the film's where it's near its composition, the precursor doesn't go on depositing with its residues, and no one foreign solid stays favoured, with over one atom a nm² of its foreign elements on the face, through all the doses (in unlimited growth, the precursor's) of the last cycle, or of most of the last ones where they swing. One usually is after some dose, so a real film may be impure. Growth doesn't count as self-limited where a longer dose of the precursor, or of a co-reactant with Al or Zn, was found to raise the deposit steeply, to several layers. All four functionals put every checked deposition from a halide, a carbonyl or RuO4 too far uphill, by about half of its enthalpy's mean size, so a lack of growth, or etching, may be false even where they agree. This model missed our pass mark against published processes (70% of each outcome right, and temperatures within 50 K, better than guessing their median and 75% in order). So did an earlier version, whose cases guided its changes. It ran at its own doses, on flat faces, and is fitted to no case, but wasn't built blind to any. Growth counted, self-limited or not, at any temperature that the paper tried, unless one foreign solid stayed favoured. The figures are rev-vdW-DF2's. Its new cases are too few for a pass. Of 6 processes that grew the metal, it grew it in 3, but all of those are just old cases with one more dose. In 6 that grew an oxide or a nitride, it grew no metal, but nothing else either. For 7 precursors, its temperatures of decomposition were a mean 219 K from the published ones (42% of the absolute temperature; +162 K with its sign), or 120 K (23%; +40 K) if their carbon can become graphite, against 85 K for guessing their median. Many of the published ones are only upper bounds, and one is disputed. On the old cases, which are no test of the changes, it grew the metal in 19 of the 24 that did (RPBE in 4, and rev-vdW-DF2 in 2 if every adsorbate crowds every other), and wrongly in 3 of the 11 that didn't. It was off by 78 K (16%; +58 K) in 18 lowest reported temperatures of growth, against 47 K for guessing, and by 267 K (50%; +255 K) in 8 of decomposition, or 126 K (24%; +37 K) with graphite, against 86 K. Temperatures outside 50 to 650 °C count as those ends, and without graphite 9 of the 15 precursors didn't decompose below 650 °C. Most of the processes that grew the metal burn the ligands of Ru, Rh or Ir, and none confirms the model's growth from a chloride, or of a silicide or an aluminide. The model also missed our pass mark on published processes for Co, Cu, Ni, Pt, W and four nitrides, with no silicide or aluminide among them. They were listed beforehand, but the model was then changed after runs on closely related cycles, and a few weren't calculated. In rev-vdW-DF2 it grew the metal in 13 of 15 that did (7 if every adsorbate crowds every other, and 4 in RPBE), though two of those were only a Cu precursor's own decomposition. The count stayed at 13 until more of nitrogen's steps were added, which made it 14, but that came after these results had been seen, so the gain is no test. It grew the metal in just 2 of 12 more that had been set aside as poorer tests. It grew a conducting nitride in 2 of 10 that did, and only from 450 °C. Of 28 that gave an oxide, another nitride or nothing, it wrongly grew the conductor in 11 (4 with that crowding), and nothing in 14. With O₂ or O₃ as the only co-reactant, all 12 processes of Co, Cu, Ni and W really gave oxides, but it gave the metal in 7. It was off by a mean 122 K (23% of the absolute temperature; +89 K with its sign) in 11 lowest reported temperatures of growth, most of all on the nitrides, against 79 K for guessing their median. In 11 temperatures of decomposition, many only bounds and none on Cu or Ni, it was off by 264 K (51%; +264 K), or 135 K (26%; +84 K) with graphite, against 66 K. Those figures count as 650 °C the 2 that didn't grow below that, and the 7 that didn't decompose (1 with graphite)."], "members": [{"member": "Ti(C6H6)2", "note": "No temperature can be given in r²SCAN+rVV10 and RPBE. With shared crowding, 823 K. Any metal from the precursor by itself grows at this compound face's rates, though it would soon cover the face, so such growth may be false. The precursor's carbon has no sink in the model's main runs, so any that stays shuts the face, and limits the growth by assumption. A lack of deposition by the precursor alone, or a window's upper end, is therefore no sign that it's stable. In the other limit, if its carbon can also become graphite with no barrier, which may be too easy, the precursor alone first goes on depositing at 400 °C in rev-vdW-DF2. Only bare C atoms and chains become graphite, so any other fragments can jam the face, and delay that by over 100 K.", "rev-vdW-DF2": 898.0, "optB88-vdW": 798.0}, {"member": "Ti(CH3)2Cp2", "note": "No temperature can be given in rev-vdW-DF2, r²SCAN+rVV10, optB88-vdW and RPBE. The precursor's carbon has no sink in the model's main runs, so any that stays shuts the face, and limits the growth by assumption. A lack of deposition by the precursor alone, or a window's upper end, is therefore no sign that it's stable. In the other limit, if its carbon can also become graphite with no barrier, which may be too easy, the precursor alone first goes on depositing at 500 °C in rev-vdW-DF2. Only bare C atoms and chains become graphite, so any other fragments can jam the face, and delay that by over 100 K."}, {"member": "Ti(CH3)Cl3", "note": "No temperature can be given in rev-vdW-DF2, r²SCAN+rVV10, optB88-vdW and RPBE. With shared crowding, 598 K. The precursor's carbon has no sink in the model's main runs, so any that stays shuts the face, and limits the growth by assumption. A lack of deposition by the precursor alone, or a window's upper end, is therefore no sign that it's stable. In the other limit, if its carbon can also become graphite with no barrier, which may be too easy, the precursor alone first goes on depositing at 200 °C in rev-vdW-DF2. Only bare C atoms and chains become graphite, so any other fragments can jam the face, and delay that by over 100 K. In optB88-vdW the equations couldn't be integrated at some temperatures up to 400 °C, which count as giving no growth. Near or below the simulated amounts of CHC*, DFT's layers rebuild the face or react, so their saturation is unsure, and a real face may go on reacting."}, {"member": "Ti(CH3CH(CH3)O)4", "note": "No temperature can be given in RPBE. With shared crowding, 648 K. Any metal from the precursor by itself grows at this compound face's rates, though it would soon cover the face, so such growth may be false. The precursor's carbon has no sink in the model's main runs, so any that stays shuts the face, and limits the growth by assumption. A lack of deposition by the precursor alone, or a window's upper end, is therefore no sign that it's stable. In the other limit, if its carbon can also become graphite with no barrier, which may be too easy, the precursor alone first goes on depositing at 200 °C in rev-vdW-DF2. Only bare C atoms and chains become graphite, so any other fragments can jam the face, and delay that by over 100 K.", "rev-vdW-DF2": 598.0, "r²SCAN+rVV10": 648.0, "optB88-vdW": 698.0}, {"member": "Ti(N(CH3)2)2Cl2", "note": "No temperature can be given in RPBE. With shared crowding, 798 K. Any metal from the precursor by itself grows at this compound face's rates, though it would soon cover the face, so such growth may be false. The precursor's carbon has no sink in the model's main runs, so any that stays shuts the face, and limits the growth by assumption. A lack of deposition by the precursor alone, or a window's upper end, is therefore no sign that it's stable. In the other limit, if its carbon can also become graphite with no barrier, which may be too easy, the precursor alone first goes on depositing at 175 °C in rev-vdW-DF2. Only bare C atoms and chains become graphite, so any other fragments can jam the face, and delay that by over 100 K.", "rev-vdW-DF2": 548.0, "r²SCAN+rVV10": 598.0, "optB88-vdW": 548.0}, {"member": "Ti(N(CH3)2)3Cp", "note": "No temperature can be given in rev-vdW-DF2, r²SCAN+rVV10, optB88-vdW and RPBE. The precursor's carbon has no sink in the model's main runs, so any that stays shuts the face, and limits the growth by assumption. A lack of deposition by the precursor alone, or a window's upper end, is therefore no sign that it's stable. In the other limit, if its carbon can also become graphite with no barrier, which may be too easy, the precursor alone first goes on depositing at 575 °C in rev-vdW-DF2. Only bare C atoms and chains become graphite, so any other fragments can jam the face, and delay that by over 100 K."}, {"member": "Ti(N(CH3)2)4", "note": "No temperature can be given in rev-vdW-DF2, r²SCAN+rVV10, optB88-vdW and RPBE. The precursor's carbon has no sink in the model's main runs, so any that stays shuts the face, and limits the growth by assumption. A lack of deposition by the precursor alone, or a window's upper end, is therefore no sign that it's stable. In the other limit, if its carbon can also become graphite with no barrier, which may be too easy, the precursor alone first goes on depositing at 600 °C in rev-vdW-DF2. Only bare C atoms and chains become graphite, so any other fragments can jam the face, and delay that by over 100 K."}, {"member": "TiBr4", "note": "None up to 923 K in rev-vdW-DF2, r²SCAN+rVV10, optB88-vdW and RPBE."}, {"member": "TiCl4", "note": "None up to 923 K in rev-vdW-DF2, r²SCAN+rVV10, optB88-vdW and RPBE."}, {"member": "TiCpCl3", "note": "No temperature can be given in rev-vdW-DF2, r²SCAN+rVV10, optB88-vdW and RPBE. The precursor's carbon has no sink in the model's main runs, so any that stays shuts the face, and limits the growth by assumption. A lack of deposition by the precursor alone, or a window's upper end, is therefore no sign that it's stable. In the other limit, if its carbon can also become graphite with no barrier, which may be too easy, the precursor alone first goes on depositing at 475 °C in rev-vdW-DF2. Only bare C atoms and chains become graphite, so any other fragments can jam the face, and delay that by over 100 K."}, {"member": "TiF4", "note": "None up to 923 K in rev-vdW-DF2, r²SCAN+rVV10, optB88-vdW and RPBE. TiF3 leaves as fast as its vapour pressure in the model allows at 375 to 400 °C in r²SCAN+rVV10; 325 to 350 °C in optB88-vdW. That rate is an upper bound, and the pressure can be several powers of ten off, so any etching, onset or end of growth there is unsure."}, {"member": "TiI4", "note": "None up to 923 K in rev-vdW-DF2, r²SCAN+rVV10, optB88-vdW and RPBE."}], "agreement": {"margin": 25.0, "all methods": {"on_each_member's_sign": {"agree": 3, "disagree": 0}, "on_each_pair's_order": {"agree": 3, "disagree": 0}}, "optB88-vdW against rev-vdW-DF2": {"on_each_member's_sign": {"agree": 3, "disagree": 0}, "on_each_pair's_order": {"agree": 3, "disagree": 0}, "mean_difference": 0.0, "mean_absolute_difference_as_percent_of_the_mean_size": 9.8, "mean_absolute_difference_in_changes_between_members_as_percent_of_their_mean_size": 57.1}, "r²SCAN+rVV10 against rev-vdW-DF2": {"on_each_member's_sign": {"agree": 2, "disagree": 0}, "on_each_pair's_order": {"agree": 1, "disagree": 0}, "mean_difference": 50.0, "mean_absolute_difference_as_percent_of_the_mean_size": 8.7, "mean_absolute_difference_in_changes_between_members_as_percent_of_their_mean_size": 0.0}}}, {"quantity": "the lowest temperature at which one dose of the precursor by itself leaves a C atom a nm² in broken ligands, in K", "methods_and_checks": ["Our own mean-field simulations of thermal ALD on one face of the film, every 25 °C from 50 to 650 °C, with rate constants from plane-wave DFT: rev-vdW-DF2's structures and vibrations, and each functional's single points. Doses are 10 Pa of the precursor for 2 s and 100 Pa of each co-reactant for 10 s. optB88-vdW is close kin to rev-vdW-DF2, and RPBE has no dispersion, which can give a molecule a false barrier to landing. The model has only the film's own surface and buries free carbon only where a quantity says so, so it can miss the decomposition that ends a real window. It assumes that by-products never return, so that an uphill cycle can run, that a dose of Si or B limits itself, and that just one layer of a compound film can react in a cycle, and mixes freely. It also assumes that H and a co-reactant's own species don't crowd the precursor's, though in DFT's layers they do. Many windows rest on that, so a note gives rev-vdW-DF2's value with shared crowding where it differs. Each cycle has its own list of steps, whose choice can change a carbon-bearing precursor's growth hundreds of times, and decide whether there is any. A full layer can jam, since a step's products need their whole size in it, which can give a false lack of growth. Growth can be very sensitive to those sizes: making one residue 7% smaller cut one cycle's a hundredfold, and giving fragments that differ only in H their own sizes, in place of one, moved some onsets by over 200 K, in several functionals alike. Growth counts as the film's where it's near its composition, the precursor doesn't go on depositing with its residues, and no one foreign solid stays favoured, with over one atom a nm² of its foreign elements on the face, through all the doses (in unlimited growth, the precursor's) of the last cycle, or of most of the last ones where they swing. One usually is after some dose, so a real film may be impure. Growth doesn't count as self-limited where a longer dose of the precursor, or of a co-reactant with Al or Zn, was found to raise the deposit steeply, to several layers. All four functionals put every checked deposition from a halide, a carbonyl or RuO4 too far uphill, by about half of its enthalpy's mean size, so a lack of growth, or etching, may be false even where they agree. This model missed our pass mark against published processes (70% of each outcome right, and temperatures within 50 K, better than guessing their median and 75% in order). So did an earlier version, whose cases guided its changes. It ran at its own doses, on flat faces, and is fitted to no case, but wasn't built blind to any. Growth counted, self-limited or not, at any temperature that the paper tried, unless one foreign solid stayed favoured. The figures are rev-vdW-DF2's. Its new cases are too few for a pass. Of 6 processes that grew the metal, it grew it in 3, but all of those are just old cases with one more dose. In 6 that grew an oxide or a nitride, it grew no metal, but nothing else either. For 7 precursors, its temperatures of decomposition were a mean 219 K from the published ones (42% of the absolute temperature; +162 K with its sign), or 120 K (23%; +40 K) if their carbon can become graphite, against 85 K for guessing their median. Many of the published ones are only upper bounds, and one is disputed. On the old cases, which are no test of the changes, it grew the metal in 19 of the 24 that did (RPBE in 4, and rev-vdW-DF2 in 2 if every adsorbate crowds every other), and wrongly in 3 of the 11 that didn't. It was off by 78 K (16%; +58 K) in 18 lowest reported temperatures of growth, against 47 K for guessing, and by 267 K (50%; +255 K) in 8 of decomposition, or 126 K (24%; +37 K) with graphite, against 86 K. Temperatures outside 50 to 650 °C count as those ends, and without graphite 9 of the 15 precursors didn't decompose below 650 °C. Most of the processes that grew the metal burn the ligands of Ru, Rh or Ir, and none confirms the model's growth from a chloride, or of a silicide or an aluminide. The model also missed our pass mark on published processes for Co, Cu, Ni, Pt, W and four nitrides, with no silicide or aluminide among them. They were listed beforehand, but the model was then changed after runs on closely related cycles, and a few weren't calculated. In rev-vdW-DF2 it grew the metal in 13 of 15 that did (7 if every adsorbate crowds every other, and 4 in RPBE), though two of those were only a Cu precursor's own decomposition. The count stayed at 13 until more of nitrogen's steps were added, which made it 14, but that came after these results had been seen, so the gain is no test. It grew the metal in just 2 of 12 more that had been set aside as poorer tests. It grew a conducting nitride in 2 of 10 that did, and only from 450 °C. Of 28 that gave an oxide, another nitride or nothing, it wrongly grew the conductor in 11 (4 with that crowding), and nothing in 14. With O₂ or O₃ as the only co-reactant, all 12 processes of Co, Cu, Ni and W really gave oxides, but it gave the metal in 7. It was off by a mean 122 K (23% of the absolute temperature; +89 K with its sign) in 11 lowest reported temperatures of growth, most of all on the nitrides, against 79 K for guessing their median. In 11 temperatures of decomposition, many only bounds and none on Cu or Ni, it was off by 264 K (51%; +264 K), or 135 K (26%; +84 K) with graphite, against 66 K. Those figures count as 650 °C the 2 that didn't grow below that, and the 7 that didn't decompose (1 with graphite)."], "members": [{"member": "Ti(C6H6)2", "note": "None up to 923 K in RPBE. With shared crowding, 648 K. Any metal from the precursor by itself grows at this compound face's rates, though it would soon cover the face, so such growth may be false. The precursor's carbon has no sink in the model's main runs, so any that stays shuts the face, and limits the growth by assumption. A lack of deposition by the precursor alone, or a window's upper end, is therefore no sign that it's stable. In the other limit, if its carbon can also become graphite with no barrier, which may be too easy, the precursor alone first goes on depositing at 400 °C in rev-vdW-DF2. Only bare C atoms and chains become graphite, so any other fragments can jam the face, and delay that by over 100 K.", "rev-vdW-DF2": 623.0, "r²SCAN+rVV10": 673.0, "optB88-vdW": 673.0}, {"member": "Ti(CH3)2Cp2", "note": "None up to 923 K in RPBE. Perhaps lower in rev-vdW-DF2, r²SCAN+rVV10 and optB88-vdW. The precursor's carbon has no sink in the model's main runs, so any that stays shuts the face, and limits the growth by assumption. A lack of deposition by the precursor alone, or a window's upper end, is therefore no sign that it's stable. In the other limit, if its carbon can also become graphite with no barrier, which may be too easy, the precursor alone first goes on depositing at 500 °C in rev-vdW-DF2. Only bare C atoms and chains become graphite, so any other fragments can jam the face, and delay that by over 100 K.", "rev-vdW-DF2": 323.0, "r²SCAN+rVV10": 323.0, "optB88-vdW": 323.0}, {"member": "Ti(CH3)Cl3", "note": "None up to 923 K in RPBE. Perhaps lower in rev-vdW-DF2, r²SCAN+rVV10 and optB88-vdW. With shared crowding, 473 K. The precursor's carbon has no sink in the model's main runs, so any that stays shuts the face, and limits the growth by assumption. A lack of deposition by the precursor alone, or a window's upper end, is therefore no sign that it's stable. In the other limit, if its carbon can also become graphite with no barrier, which may be too easy, the precursor alone first goes on depositing at 200 °C in rev-vdW-DF2. Only bare C atoms and chains become graphite, so any other fragments can jam the face, and delay that by over 100 K. In optB88-vdW the equations couldn't be integrated at some temperatures up to 400 °C, which count as giving no growth. Near or below the simulated amounts of CHC*, DFT's layers rebuild the face or react, so their saturation is unsure, and a real face may go on reacting.", "rev-vdW-DF2": 323.0, "r²SCAN+rVV10": 323.0, "optB88-vdW": 323.0}, {"member": "Ti(CH3CH(CH3)O)4", "note": "None up to 923 K in RPBE. Any metal from the precursor by itself grows at this compound face's rates, though it would soon cover the face, so such growth may be false. The precursor's carbon has no sink in the model's main runs, so any that stays shuts the face, and limits the growth by assumption. A lack of deposition by the precursor alone, or a window's upper end, is therefore no sign that it's stable. In the other limit, if its carbon can also become graphite with no barrier, which may be too easy, the precursor alone first goes on depositing at 200 °C in rev-vdW-DF2. Only bare C atoms and chains become graphite, so any other fragments can jam the face, and delay that by over 100 K.", "rev-vdW-DF2": 398.0, "r²SCAN+rVV10": 448.0, "optB88-vdW": 448.0}, {"member": "Ti(N(CH3)2)2Cl2", "note": "None up to 923 K in RPBE. Perhaps lower in rev-vdW-DF2, r²SCAN+rVV10 and optB88-vdW. Any metal from the precursor by itself grows at this compound face's rates, though it would soon cover the face, so such growth may be false. The precursor's carbon has no sink in the model's main runs, so any that stays shuts the face, and limits the growth by assumption. A lack of deposition by the precursor alone, or a window's upper end, is therefore no sign that it's stable. In the other limit, if its carbon can also become graphite with no barrier, which may be too easy, the precursor alone first goes on depositing at 175 °C in rev-vdW-DF2. Only bare C atoms and chains become graphite, so any other fragments can jam the face, and delay that by over 100 K.", "rev-vdW-DF2": 323.0, "r²SCAN+rVV10": 323.0, "optB88-vdW": 323.0}, {"member": "Ti(N(CH3)2)3Cp", "note": "None up to 923 K in RPBE. Perhaps lower in rev-vdW-DF2, r²SCAN+rVV10 and optB88-vdW. With shared crowding, none. The precursor's carbon has no sink in the model's main runs, so any that stays shuts the face, and limits the growth by assumption. A lack of deposition by the precursor alone, or a window's upper end, is therefore no sign that it's stable. In the other limit, if its carbon can also become graphite with no barrier, which may be too easy, the precursor alone first goes on depositing at 575 °C in rev-vdW-DF2. Only bare C atoms and chains become graphite, so any other fragments can jam the face, and delay that by over 100 K.", "rev-vdW-DF2": 323.0, "r²SCAN+rVV10": 323.0, "optB88-vdW": 323.0}, {"member": "Ti(N(CH3)2)4", "note": "None up to 923 K in RPBE. Perhaps lower in rev-vdW-DF2, r²SCAN+rVV10 and optB88-vdW. The precursor's carbon has no sink in the model's main runs, so any that stays shuts the face, and limits the growth by assumption. A lack of deposition by the precursor alone, or a window's upper end, is therefore no sign that it's stable. In the other limit, if its carbon can also become graphite with no barrier, which may be too easy, the precursor alone first goes on depositing at 600 °C in rev-vdW-DF2. Only bare C atoms and chains become graphite, so any other fragments can jam the face, and delay that by over 100 K.", "rev-vdW-DF2": 323.0, "r²SCAN+rVV10": 323.0, "optB88-vdW": 323.0}, {"member": "TiCpCl3", "note": "None up to 923 K in RPBE. With shared crowding, 798 K. The precursor's carbon has no sink in the model's main runs, so any that stays shuts the face, and limits the growth by assumption. A lack of deposition by the precursor alone, or a window's upper end, is therefore no sign that it's stable. In the other limit, if its carbon can also become graphite with no barrier, which may be too easy, the precursor alone first goes on depositing at 475 °C in rev-vdW-DF2. Only bare C atoms and chains become graphite, so any other fragments can jam the face, and delay that by over 100 K.", "rev-vdW-DF2": 598.0, "r²SCAN+rVV10": 598.0, "optB88-vdW": 573.0}], "agreement": {"margin": 25.0, "all methods": {"on_each_member's_sign": {"agree": 8, "disagree": 0}, "on_each_pair's_order": {"agree": 17, "disagree": 0, "too_close_to_tell": 11}}, "r²SCAN+rVV10 against rev-vdW-DF2": {"on_each_member's_sign": {"agree": 8, "disagree": 0}, "on_each_pair's_order": {"agree": 17, "disagree": 0, "too_close_to_tell": 11}, "mean_difference": 12.5, "mean_absolute_difference_as_percent_of_the_mean_size": 3.1, "mean_absolute_difference_in_changes_between_members_as_percent_of_their_mean_size": 16.2}, "optB88-vdW against rev-vdW-DF2": {"on_each_member's_sign": {"agree": 8, "disagree": 0}, "on_each_pair's_order": {"agree": 17, "disagree": 0, "too_close_to_tell": 11}, "mean_difference": 9.38, "mean_absolute_difference_as_percent_of_the_mean_size": 3.9, "mean_absolute_difference_in_changes_between_members_as_percent_of_their_mean_size": 20.9}}}, {"quantity": "the lowest temperature at which the precursor by itself goes on depositing if its carbon can also become graphite with no barrier, in K", "methods_and_checks": ["Our own mean-field simulations of thermal ALD on one face of the film, every 25 °C from 50 to 650 °C, with rate constants from plane-wave DFT: rev-vdW-DF2's structures and vibrations, and each functional's single points. Doses are 10 Pa of the precursor for 2 s and 100 Pa of each co-reactant for 10 s. optB88-vdW is close kin to rev-vdW-DF2, and RPBE has no dispersion, which can give a molecule a false barrier to landing. The model has only the film's own surface and buries free carbon only where a quantity says so, so it can miss the decomposition that ends a real window. It assumes that by-products never return, so that an uphill cycle can run, that a dose of Si or B limits itself, and that just one layer of a compound film can react in a cycle, and mixes freely. It also assumes that H and a co-reactant's own species don't crowd the precursor's, though in DFT's layers they do. Many windows rest on that, so a note gives rev-vdW-DF2's value with shared crowding where it differs. Each cycle has its own list of steps, whose choice can change a carbon-bearing precursor's growth hundreds of times, and decide whether there is any. A full layer can jam, since a step's products need their whole size in it, which can give a false lack of growth. Growth can be very sensitive to those sizes: making one residue 7% smaller cut one cycle's a hundredfold, and giving fragments that differ only in H their own sizes, in place of one, moved some onsets by over 200 K, in several functionals alike. Growth counts as the film's where it's near its composition, the precursor doesn't go on depositing with its residues, and no one foreign solid stays favoured, with over one atom a nm² of its foreign elements on the face, through all the doses (in unlimited growth, the precursor's) of the last cycle, or of most of the last ones where they swing. One usually is after some dose, so a real film may be impure. Growth doesn't count as self-limited where a longer dose of the precursor, or of a co-reactant with Al or Zn, was found to raise the deposit steeply, to several layers. All four functionals put every checked deposition from a halide, a carbonyl or RuO4 too far uphill, by about half of its enthalpy's mean size, so a lack of growth, or etching, may be false even where they agree. This model missed our pass mark against published processes (70% of each outcome right, and temperatures within 50 K, better than guessing their median and 75% in order). So did an earlier version, whose cases guided its changes. It ran at its own doses, on flat faces, and is fitted to no case, but wasn't built blind to any. Growth counted, self-limited or not, at any temperature that the paper tried, unless one foreign solid stayed favoured. The figures are rev-vdW-DF2's. Its new cases are too few for a pass. Of 6 processes that grew the metal, it grew it in 3, but all of those are just old cases with one more dose. In 6 that grew an oxide or a nitride, it grew no metal, but nothing else either. For 7 precursors, its temperatures of decomposition were a mean 219 K from the published ones (42% of the absolute temperature; +162 K with its sign), or 120 K (23%; +40 K) if their carbon can become graphite, against 85 K for guessing their median. Many of the published ones are only upper bounds, and one is disputed. On the old cases, which are no test of the changes, it grew the metal in 19 of the 24 that did (RPBE in 4, and rev-vdW-DF2 in 2 if every adsorbate crowds every other), and wrongly in 3 of the 11 that didn't. It was off by 78 K (16%; +58 K) in 18 lowest reported temperatures of growth, against 47 K for guessing, and by 267 K (50%; +255 K) in 8 of decomposition, or 126 K (24%; +37 K) with graphite, against 86 K. Temperatures outside 50 to 650 °C count as those ends, and without graphite 9 of the 15 precursors didn't decompose below 650 °C. Most of the processes that grew the metal burn the ligands of Ru, Rh or Ir, and none confirms the model's growth from a chloride, or of a silicide or an aluminide. The model also missed our pass mark on published processes for Co, Cu, Ni, Pt, W and four nitrides, with no silicide or aluminide among them. They were listed beforehand, but the model was then changed after runs on closely related cycles, and a few weren't calculated. In rev-vdW-DF2 it grew the metal in 13 of 15 that did (7 if every adsorbate crowds every other, and 4 in RPBE), though two of those were only a Cu precursor's own decomposition. The count stayed at 13 until more of nitrogen's steps were added, which made it 14, but that came after these results had been seen, so the gain is no test. It grew the metal in just 2 of 12 more that had been set aside as poorer tests. It grew a conducting nitride in 2 of 10 that did, and only from 450 °C. Of 28 that gave an oxide, another nitride or nothing, it wrongly grew the conductor in 11 (4 with that crowding), and nothing in 14. With O₂ or O₃ as the only co-reactant, all 12 processes of Co, Cu, Ni and W really gave oxides, but it gave the metal in 7. It was off by a mean 122 K (23% of the absolute temperature; +89 K with its sign) in 11 lowest reported temperatures of growth, most of all on the nitrides, against 79 K for guessing their median. In 11 temperatures of decomposition, many only bounds and none on Cu or Ni, it was off by 264 K (51%; +264 K), or 135 K (26%; +84 K) with graphite, against 66 K. Those figures count as 650 °C the 2 that didn't grow below that, and the 7 that didn't decompose (1 with graphite)."], "members": [{"member": "Ti(C6H6)2", "note": "No temperature can be given in RPBE. Any metal from the precursor by itself grows at this compound face's rates, though it would soon cover the face, so such growth may be false. The precursor's carbon has no sink in the model's main runs, so any that stays shuts the face, and limits the growth by assumption. A lack of deposition by the precursor alone, or a window's upper end, is therefore no sign that it's stable. In the other limit, if its carbon can also become graphite with no barrier, which may be too easy, the precursor alone first goes on depositing at 400 °C in rev-vdW-DF2. Only bare C atoms and chains become graphite, so any other fragments can jam the face, and delay that by over 100 K.", "rev-vdW-DF2": 673.0, "r²SCAN+rVV10": 698.0, "optB88-vdW": 648.0}, {"member": "Ti(CH3)2Cp2", "note": "No temperature can be given in RPBE. With shared crowding, none. The precursor's carbon has no sink in the model's main runs, so any that stays shuts the face, and limits the growth by assumption. A lack of deposition by the precursor alone, or a window's upper end, is therefore no sign that it's stable. In the other limit, if its carbon can also become graphite with no barrier, which may be too easy, the precursor alone first goes on depositing at 500 °C in rev-vdW-DF2. Only bare C atoms and chains become graphite, so any other fragments can jam the face, and delay that by over 100 K.", "rev-vdW-DF2": 773.0, "r²SCAN+rVV10": 798.0, "optB88-vdW": 748.0}, {"member": "Ti(CH3)Cl3", "note": "No temperature can be given in RPBE. With shared crowding, 498 K. The precursor's carbon has no sink in the model's main runs, so any that stays shuts the face, and limits the growth by assumption. A lack of deposition by the precursor alone, or a window's upper end, is therefore no sign that it's stable. In the other limit, if its carbon can also become graphite with no barrier, which may be too easy, the precursor alone first goes on depositing at 200 °C in rev-vdW-DF2. Only bare C atoms and chains become graphite, so any other fragments can jam the face, and delay that by over 100 K. In optB88-vdW the equations couldn't be integrated at some temperatures up to 400 °C, which count as giving no growth. Near or below the simulated amounts of CHC*, DFT's layers rebuild the face or react, so their saturation is unsure, and a real face may go on reacting.", "rev-vdW-DF2": 473.0, "r²SCAN+rVV10": 523.0, "optB88-vdW": 473.0}, {"member": "Ti(CH3CH(CH3)O)4", "note": "No temperature can be given in RPBE. With shared crowding, 498 K. Any metal from the precursor by itself grows at this compound face's rates, though it would soon cover the face, so such growth may be false. The precursor's carbon has no sink in the model's main runs, so any that stays shuts the face, and limits the growth by assumption. A lack of deposition by the precursor alone, or a window's upper end, is therefore no sign that it's stable. In the other limit, if its carbon can also become graphite with no barrier, which may be too easy, the precursor alone first goes on depositing at 200 °C in rev-vdW-DF2. Only bare C atoms and chains become graphite, so any other fragments can jam the face, and delay that by over 100 K.", "rev-vdW-DF2": 473.0, "r²SCAN+rVV10": 523.0, "optB88-vdW": 498.0}, {"member": "Ti(N(CH3)2)2Cl2", "note": "No temperature can be given in RPBE. With shared crowding, 798 K. Any metal from the precursor by itself grows at this compound face's rates, though it would soon cover the face, so such growth may be false. The precursor's carbon has no sink in the model's main runs, so any that stays shuts the face, and limits the growth by assumption. A lack of deposition by the precursor alone, or a window's upper end, is therefore no sign that it's stable. In the other limit, if its carbon can also become graphite with no barrier, which may be too easy, the precursor alone first goes on depositing at 175 °C in rev-vdW-DF2. Only bare C atoms and chains become graphite, so any other fragments can jam the face, and delay that by over 100 K.", "rev-vdW-DF2": 448.0, "r²SCAN+rVV10": 548.0, "optB88-vdW": 523.0}, {"member": "Ti(N(CH3)2)3Cp", "note": "No temperature can be given in RPBE. With shared crowding, none. The precursor's carbon has no sink in the model's main runs, so any that stays shuts the face, and limits the growth by assumption. A lack of deposition by the precursor alone, or a window's upper end, is therefore no sign that it's stable. In the other limit, if its carbon can also become graphite with no barrier, which may be too easy, the precursor alone first goes on depositing at 575 °C in rev-vdW-DF2. Only bare C atoms and chains become graphite, so any other fragments can jam the face, and delay that by over 100 K.", "rev-vdW-DF2": 848.0, "r²SCAN+rVV10": 923.0, "optB88-vdW": 848.0}, {"member": "Ti(N(CH3)2)4", "note": "No temperature can be given in RPBE. With shared crowding, none. The precursor's carbon has no sink in the model's main runs, so any that stays shuts the face, and limits the growth by assumption. A lack of deposition by the precursor alone, or a window's upper end, is therefore no sign that it's stable. In the other limit, if its carbon can also become graphite with no barrier, which may be too easy, the precursor alone first goes on depositing at 600 °C in rev-vdW-DF2. Only bare C atoms and chains become graphite, so any other fragments can jam the face, and delay that by over 100 K.", "rev-vdW-DF2": 873.0, "r²SCAN+rVV10": 923.0, "optB88-vdW": 898.0}, {"member": "TiCpCl3", "note": "No temperature can be given in RPBE. The precursor's carbon has no sink in the model's main runs, so any that stays shuts the face, and limits the growth by assumption. A lack of deposition by the precursor alone, or a window's upper end, is therefore no sign that it's stable. In the other limit, if its carbon can also become graphite with no barrier, which may be too easy, the precursor alone first goes on depositing at 475 °C in rev-vdW-DF2. Only bare C atoms and chains become graphite, so any other fragments can jam the face, and delay that by over 100 K.", "rev-vdW-DF2": 748.0, "r²SCAN+rVV10": 623.0, "optB88-vdW": 573.0}], "agreement": {"margin": 25.0, "all methods": {"on_each_member's_sign": {"agree": 8, "disagree": 0}, "on_each_pair's_order": {"agree": 22, "disagree": 1, "too_close_to_tell": 5}}, "r²SCAN+rVV10 against rev-vdW-DF2": {"on_each_member's_sign": {"agree": 8, "disagree": 0}, "on_each_pair's_order": {"agree": 22, "disagree": 1, "too_close_to_tell": 5}, "mean_difference": 31.2, "mean_absolute_difference_as_percent_of_the_mean_size": 9.4, "mean_absolute_difference_in_changes_between_members_as_percent_of_their_mean_size": 32.6}, "optB88-vdW against rev-vdW-DF2": {"on_each_member's_sign": {"agree": 8, "disagree": 0}, "on_each_pair's_order": {"agree": 22, "disagree": 1, "too_close_to_tell": 5}, "mean_difference": -12.5, "mean_absolute_difference_as_percent_of_the_mean_size": 6.6, "mean_absolute_difference_in_changes_between_members_as_percent_of_their_mean_size": 36.9}}}, {"quantity": "the width of the film's window of self-limited growth up to 400 °C, in K (25 for each temperature in it)", "methods_and_checks": ["Our own mean-field simulations of thermal ALD on one face of the film, every 25 °C from 50 to 650 °C, with rate constants from plane-wave DFT: rev-vdW-DF2's structures and vibrations, and each functional's single points. Doses are 10 Pa of the precursor for 2 s and 100 Pa of each co-reactant for 10 s. optB88-vdW is close kin to rev-vdW-DF2, and RPBE has no dispersion, which can give a molecule a false barrier to landing. The model has only the film's own surface and buries free carbon only where a quantity says so, so it can miss the decomposition that ends a real window. It assumes that by-products never return, so that an uphill cycle can run, that a dose of Si or B limits itself, and that just one layer of a compound film can react in a cycle, and mixes freely. It also assumes that H and a co-reactant's own species don't crowd the precursor's, though in DFT's layers they do. Many windows rest on that, so a note gives rev-vdW-DF2's value with shared crowding where it differs. Each cycle has its own list of steps, whose choice can change a carbon-bearing precursor's growth hundreds of times, and decide whether there is any. A full layer can jam, since a step's products need their whole size in it, which can give a false lack of growth. Growth can be very sensitive to those sizes: making one residue 7% smaller cut one cycle's a hundredfold, and giving fragments that differ only in H their own sizes, in place of one, moved some onsets by over 200 K, in several functionals alike. Growth counts as the film's where it's near its composition, the precursor doesn't go on depositing with its residues, and no one foreign solid stays favoured, with over one atom a nm² of its foreign elements on the face, through all the doses (in unlimited growth, the precursor's) of the last cycle, or of most of the last ones where they swing. One usually is after some dose, so a real film may be impure. Growth doesn't count as self-limited where a longer dose of the precursor, or of a co-reactant with Al or Zn, was found to raise the deposit steeply, to several layers. All four functionals put every checked deposition from a halide, a carbonyl or RuO4 too far uphill, by about half of its enthalpy's mean size, so a lack of growth, or etching, may be false even where they agree. This model missed our pass mark against published processes (70% of each outcome right, and temperatures within 50 K, better than guessing their median and 75% in order). So did an earlier version, whose cases guided its changes. It ran at its own doses, on flat faces, and is fitted to no case, but wasn't built blind to any. Growth counted, self-limited or not, at any temperature that the paper tried, unless one foreign solid stayed favoured. The figures are rev-vdW-DF2's. Its new cases are too few for a pass. Of 6 processes that grew the metal, it grew it in 3, but all of those are just old cases with one more dose. In 6 that grew an oxide or a nitride, it grew no metal, but nothing else either. For 7 precursors, its temperatures of decomposition were a mean 219 K from the published ones (42% of the absolute temperature; +162 K with its sign), or 120 K (23%; +40 K) if their carbon can become graphite, against 85 K for guessing their median. Many of the published ones are only upper bounds, and one is disputed. On the old cases, which are no test of the changes, it grew the metal in 19 of the 24 that did (RPBE in 4, and rev-vdW-DF2 in 2 if every adsorbate crowds every other), and wrongly in 3 of the 11 that didn't. It was off by 78 K (16%; +58 K) in 18 lowest reported temperatures of growth, against 47 K for guessing, and by 267 K (50%; +255 K) in 8 of decomposition, or 126 K (24%; +37 K) with graphite, against 86 K. Temperatures outside 50 to 650 °C count as those ends, and without graphite 9 of the 15 precursors didn't decompose below 650 °C. Most of the processes that grew the metal burn the ligands of Ru, Rh or Ir, and none confirms the model's growth from a chloride, or of a silicide or an aluminide. The model also missed our pass mark on published processes for Co, Cu, Ni, Pt, W and four nitrides, with no silicide or aluminide among them. They were listed beforehand, but the model was then changed after runs on closely related cycles, and a few weren't calculated. In rev-vdW-DF2 it grew the metal in 13 of 15 that did (7 if every adsorbate crowds every other, and 4 in RPBE), though two of those were only a Cu precursor's own decomposition. The count stayed at 13 until more of nitrogen's steps were added, which made it 14, but that came after these results had been seen, so the gain is no test. It grew the metal in just 2 of 12 more that had been set aside as poorer tests. It grew a conducting nitride in 2 of 10 that did, and only from 450 °C. Of 28 that gave an oxide, another nitride or nothing, it wrongly grew the conductor in 11 (4 with that crowding), and nothing in 14. With O₂ or O₃ as the only co-reactant, all 12 processes of Co, Cu, Ni and W really gave oxides, but it gave the metal in 7. It was off by a mean 122 K (23% of the absolute temperature; +89 K with its sign) in 11 lowest reported temperatures of growth, most of all on the nitrides, against 79 K for guessing their median. In 11 temperatures of decomposition, many only bounds and none on Cu or Ni, it was off by 264 K (51%; +264 K), or 135 K (26%; +84 K) with graphite, against 66 K. Those figures count as 650 °C the 2 that didn't grow below that, and the 7 that didn't decompose (1 with graphite)."], "members": [{"member": "Ti(C6H6)2", "note": "Any metal from the precursor by itself grows at this compound face's rates, though it would soon cover the face, so such growth may be false. The precursor's carbon has no sink in the model's main runs, so any that stays shuts the face, and limits the growth by assumption. A lack of deposition by the precursor alone, or a window's upper end, is therefore no sign that it's stable. In the other limit, if its carbon can also become graphite with no barrier, which may be too easy, the precursor alone first goes on depositing at 400 °C in rev-vdW-DF2. Only bare C atoms and chains become graphite, so any other fragments can jam the face, and delay that by over 100 K. ", "rev-vdW-DF2": 0.0, "r²SCAN+rVV10": 0.0, "optB88-vdW": 0.0, "RPBE": 0.0}, {"member": "Ti(CH3)2Cp2", "note": "The precursor's carbon has no sink in the model's main runs, so any that stays shuts the face, and limits the growth by assumption. A lack of deposition by the precursor alone, or a window's upper end, is therefore no sign that it's stable. In the other limit, if its carbon can also become graphite with no barrier, which may be too easy, the precursor alone first goes on depositing at 500 °C in rev-vdW-DF2. Only bare C atoms and chains become graphite, so any other fragments can jam the face, and delay that by over 100 K.", "rev-vdW-DF2": 0.0, "r²SCAN+rVV10": 0.0, "optB88-vdW": 0.0, "RPBE": 0.0}, {"member": "Ti(CH3)Cl3", "note": "The precursor's carbon has no sink in the model's main runs, so any that stays shuts the face, and limits the growth by assumption. A lack of deposition by the precursor alone, or a window's upper end, is therefore no sign that it's stable. In the other limit, if its carbon can also become graphite with no barrier, which may be too easy, the precursor alone first goes on depositing at 200 °C in rev-vdW-DF2. Only bare C atoms and chains become graphite, so any other fragments can jam the face, and delay that by over 100 K. In optB88-vdW the equations couldn't be integrated at some temperatures up to 400 °C, which count as giving no growth. Near or below the simulated amounts of CHC*, DFT's layers rebuild the face or react, so their saturation is unsure, and a real face may go on reacting.", "rev-vdW-DF2": 0.0, "r²SCAN+rVV10": 0.0, "optB88-vdW": 0.0, "RPBE": 0.0}, {"member": "Ti(CH3CH(CH3)O)4", "note": "Any metal from the precursor by itself grows at this compound face's rates, though it would soon cover the face, so such growth may be false. The precursor's carbon has no sink in the model's main runs, so any that stays shuts the face, and limits the growth by assumption. A lack of deposition by the precursor alone, or a window's upper end, is therefore no sign that it's stable. In the other limit, if its carbon can also become graphite with no barrier, which may be too easy, the precursor alone first goes on depositing at 200 °C in rev-vdW-DF2. Only bare C atoms and chains become graphite, so any other fragments can jam the face, and delay that by over 100 K.", "rev-vdW-DF2": 0.0, "r²SCAN+rVV10": 0.0, "optB88-vdW": 0.0, "RPBE": 0.0}, {"member": "Ti(N(CH3)2)2Cl2", "note": "Any metal from the precursor by itself grows at this compound face's rates, though it would soon cover the face, so such growth may be false. The precursor's carbon has no sink in the model's main runs, so any that stays shuts the face, and limits the growth by assumption. A lack of deposition by the precursor alone, or a window's upper end, is therefore no sign that it's stable. In the other limit, if its carbon can also become graphite with no barrier, which may be too easy, the precursor alone first goes on depositing at 175 °C in rev-vdW-DF2. Only bare C atoms and chains become graphite, so any other fragments can jam the face, and delay that by over 100 K.", "rev-vdW-DF2": 0.0, "r²SCAN+rVV10": 0.0, "optB88-vdW": 0.0, "RPBE": 0.0}, {"member": "Ti(N(CH3)2)3Cp", "note": "The precursor's carbon has no sink in the model's main runs, so any that stays shuts the face, and limits the growth by assumption. A lack of deposition by the precursor alone, or a window's upper end, is therefore no sign that it's stable. In the other limit, if its carbon can also become graphite with no barrier, which may be too easy, the precursor alone first goes on depositing at 575 °C in rev-vdW-DF2. Only bare C atoms and chains become graphite, so any other fragments can jam the face, and delay that by over 100 K.", "rev-vdW-DF2": 0.0, "r²SCAN+rVV10": 0.0, "optB88-vdW": 0.0, "RPBE": 0.0}, {"member": "Ti(N(CH3)2)4", "note": "The precursor's carbon has no sink in the model's main runs, so any that stays shuts the face, and limits the growth by assumption. A lack of deposition by the precursor alone, or a window's upper end, is therefore no sign that it's stable. In the other limit, if its carbon can also become graphite with no barrier, which may be too easy, the precursor alone first goes on depositing at 600 °C in rev-vdW-DF2. Only bare C atoms and chains become graphite, so any other fragments can jam the face, and delay that by over 100 K.", "rev-vdW-DF2": 0.0, "r²SCAN+rVV10": 0.0, "optB88-vdW": 0.0, "RPBE": 0.0}, {"member": "TiBr4", "note": "With shared crowding, 75 K. ", "rev-vdW-DF2": 0.0, "r²SCAN+rVV10": 0.0, "optB88-vdW": 0.0, "RPBE": 0.0}, {"member": "TiCl4", "note": "With shared crowding, 75 K. ", "rev-vdW-DF2": 0.0, "r²SCAN+rVV10": 0.0, "optB88-vdW": 0.0, "RPBE": 0.0}, {"member": "TiCpCl3", "note": "The precursor's carbon has no sink in the model's main runs, so any that stays shuts the face, and limits the growth by assumption. A lack of deposition by the precursor alone, or a window's upper end, is therefore no sign that it's stable. In the other limit, if its carbon can also become graphite with no barrier, which may be too easy, the precursor alone first goes on depositing at 475 °C in rev-vdW-DF2. Only bare C atoms and chains become graphite, so any other fragments can jam the face, and delay that by over 100 K.", "rev-vdW-DF2": 0.0, "r²SCAN+rVV10": 0.0, "optB88-vdW": 0.0, "RPBE": 0.0}, {"member": "TiF4", "note": "With shared crowding, 75 K. TiF3 leaves as fast as its vapour pressure in the model allows at 375 to 400 °C in r²SCAN+rVV10; 325 to 350 °C in optB88-vdW. That rate is an upper bound, and the pressure can be several powers of ten off, so any etching, onset or end of growth there is unsure.", "rev-vdW-DF2": 0.0, "r²SCAN+rVV10": 0.0, "optB88-vdW": 0.0, "RPBE": 0.0}, {"member": "TiI4", "note": "With shared crowding, 75 K. ", "rev-vdW-DF2": 0.0, "r²SCAN+rVV10": 0.0, "optB88-vdW": 0.0, "RPBE": 0.0}], "agreement": {"margin": 25.0, "all methods but RPBE": {"on_each_member's_sign": {"agree": 0, "disagree": 0, "too_close_to_tell": 12}, "on_each_pair's_order": {"agree": 0, "disagree": 0, "too_close_to_tell": 66}}, "all methods": {"on_each_member's_sign": {"agree": 0, "disagree": 0, "too_close_to_tell": 12}, "on_each_pair's_order": {"agree": 0, "disagree": 0, "too_close_to_tell": 66}}, "r²SCAN+rVV10 against rev-vdW-DF2": {"on_each_member's_sign": {"agree": 0, "disagree": 0, "too_close_to_tell": 12}, "on_each_pair's_order": {"agree": 0, "disagree": 0, "too_close_to_tell": 66}, "mean_difference": 0.0, "mean_absolute_difference_as_percent_of_the_mean_size": null, "mean_absolute_difference_in_changes_between_members_as_percent_of_their_mean_size": null}, "optB88-vdW against rev-vdW-DF2": {"on_each_member's_sign": {"agree": 0, "disagree": 0, "too_close_to_tell": 12}, "on_each_pair's_order": {"agree": 0, "disagree": 0, "too_close_to_tell": 66}, "mean_difference": 0.0, "mean_absolute_difference_as_percent_of_the_mean_size": null, "mean_absolute_difference_in_changes_between_members_as_percent_of_their_mean_size": null}, "RPBE against rev-vdW-DF2": {"on_each_member's_sign": {"agree": 0, "disagree": 0, "too_close_to_tell": 12}, "on_each_pair's_order": {"agree": 0, "disagree": 0, "too_close_to_tell": 66}, "mean_difference": 0.0, "mean_absolute_difference_as_percent_of_the_mean_size": null, "mean_absolute_difference_in_changes_between_members_as_percent_of_their_mean_size": null}}}]}